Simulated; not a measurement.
{"formula": "NiPSe", "space_group": "Pmn2_1", "property": "Bader charges", "method": {"name": "r²SCAN, with Bader's analysis of the density", "program": "our DFT code", "known_error": "In our tests on over 100 crystals, our DFT code's and VASP's mean charges of an element differed by 0.01 e in the median, and by about 0.3 e at most, in perchlorates, where our DFT code's match a calculation with all the electrons."}, "notes": ["A Bader charge is not an oxidation state: in a salt it's usually smaller, and in an alloy it also counts how the atoms share the space.", "Our own script averages the atoms' charges, and gives any maximum of the density on a bond between two like atoms of a non-metal or metalloid to those atoms.", "Electrons between the atoms, as in an electride, count as an atom's unless the density has a maximum there."], "structure": {"cell": {"a": 3.566, "b": 4.718, "c": 5.652}, "sites": [["P", "2a", 0, 0.0434, 0], ["Ni", "2a", 0, 0.2212, 0.3736], ["Se", "2a", 0, 0.4428, 0.7564]], "relaxed_in": "r²SCAN", "starting_structure": "a guess, made by putting other elements into a known structure and scaling its cell"}, "values": {"mean_charges_e": {"Ni": 0.33, "P": -0.01, "Se": -0.32}, "mean_basin_volumes_Å3": {"P": 16.6, "Ni": 10.9, "Se": 20.0}}, "ground_state": {"method": "r²SCAN", "program": "our DFT code", "energy_above_hull_meV_per_atom": 54, "magnetic_order": "none"}, "notes_on_the_results": {"notes": ["The remaining notes are on the crystal's structure and ground state.", "Another structure of this formula, one built by analogy with a form of PdPSe, in space group Pbcn, lies 26 meV per atom below the crystal."]}, "run_times": {"this_property": ["Our DFT code, r²SCAN single point with Bader charges (6 atoms, 924 k-points): 27 s on 4 vCPUs (AMD EPYC)."]}}